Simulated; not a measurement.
{"formula": "MgSb2S4", "space_group": "C2/m", "property": "infrared spectrum", "method": {"name": "r²SCAN+rVV10, from the harmonic vibrations at Γ and the Born charges, with the response to a field in r²SCAN", "program": "dft", "known_error": "In our tests of r²SCAN on 200 measured infrared and Raman lines of 41 crystals, half of the frequencies were within 1.6% and nine in ten within 7%, soft ones worst, but no intensity was compared with a measurement."}, "notes": ["By symmetry, the optical modes are 6Ag + 3Bg, seen in Raman spectra alone; and 3Au + 6Bu, seen in infrared spectra alone.", "Only a few kinds of bond are examined in naming a mode's motion, so it may also stretch others.", "The lines are at their harmonic, transverse frequencies. Stability away from Γ wasn't calculated. Intensities are areas, averaged over directions and for a mole of the formula as it's written. A relative one has the largest as 100, and is null where symmetry forbids the line. Brackets give the direction of the field that is absorbed. Only the main shares of the kinetic energy are given.", "The values leave out spin–orbit coupling.", "The remaining notes are on the crystal's structure and ground state.", "The gap in r²SCAN+rVV10 is typically 20 to 30% too narrow, by our tests."], "structure": {"cell": {"a": 12.53, "b": 3.787, "c": 8.035, "beta": 108.56}, "sites": [["Mg", "2a", 0, 0, 0], ["Sb", "4i", 0.2471, 0, 0.7596], ["S", "4i", 0.1374, 0, 0.3163], ["S", "4i", 0.377, 0, 0.0636]], "relaxed_in": "r²SCAN+rVV10", "starting_structure": "a guess, made by putting other elements into another crystal's structure, and relaxing or resizing it with learned potentials"}, "values": {"infrared_active_lines": 9, "strongest_line_cm-1": 207, "its_intensity_km_per_mol": 1198, "total_intensity_km_per_mol": 3614, "highest_polar_longitudinal_frequency_cm-1": 360, "lines": [{"frequency_cm-1": 58, "symmetry": "Bg", "relative_intensity": null, "raman_active": true, "kinetic_energy": "Sb 92%"}, {"frequency_cm-1": 74, "symmetry": "Ag", "relative_intensity": null, "raman_active": true, "kinetic_energy": "Sb 83%, S 17%"}, {"frequency_cm-1": 102, "symmetry": "Bu (⊥ b)", "relative_intensity": 22, "raman_active": false, "kinetic_energy": "S 51%, Sb 25%, Mg 24%"}, {"frequency_cm-1": 109, "symmetry": "Ag", "relative_intensity": null, "raman_active": true, "kinetic_energy": "Sb 80%, S 20%"}, {"frequency_cm-1": 112, "symmetry": "Au (∥ b)", "relative_intensity": 42, "raman_active": false, "kinetic_energy": "S 49%, Sb 32%, Mg 19%"}, {"frequency_cm-1": 189, "symmetry": "Ag", "relative_intensity": null, "raman_active": true, "kinetic_energy": "S 96%"}, {"frequency_cm-1": 199, "symmetry": "Bg", "relative_intensity": null, "raman_active": true, "kinetic_energy": "S 99%"}, {"frequency_cm-1": 207, "symmetry": "Au (∥ b)", "relative_intensity": 100, "raman_active": false, "kinetic_energy": "S 74%, Mg 21%", "motion": "stretches Sb–S"}, {"frequency_cm-1": 207, "symmetry": "Bu (⊥ b)", "relative_intensity": 4, "raman_active": false, "kinetic_energy": "S 70%, Sb 18%"}, {"frequency_cm-1": 224, "symmetry": "Bg", "relative_intensity": null, "raman_active": true, "kinetic_energy": "S 93%", "motion": "stretches Sb–S"}, {"frequency_cm-1": 253, "symmetry": "Bu (⊥ b)", "relative_intensity": 52, "raman_active": false, "kinetic_energy": "Mg 77%, S 22%", "motion": "stretches Mg–S"}, {"frequency_cm-1": 262, "symmetry": "Au (∥ b)", "relative_intensity": 15, "raman_active": false, "kinetic_energy": "Mg 54%, S 45%", "motion": "stretches Mg–S"}, {"frequency_cm-1": 272, "symmetry": "Bu (⊥ b)", "relative_intensity": 16, "raman_active": false, "kinetic_energy": "S 64%, Mg 29%", "motion": "stretches Mg–S"}, {"frequency_cm-1": 273, "symmetry": "Ag", "relative_intensity": null, "raman_active": true, "kinetic_energy": "S 100%"}, {"frequency_cm-1": 294, "symmetry": "Ag", "relative_intensity": null, "raman_active": true, "kinetic_energy": "S 81%, Sb 19%", "motion": "stretches Sb–S"}, {"frequency_cm-1": 300, "symmetry": "Bu (⊥ b)", "relative_intensity": 39, "raman_active": false, "kinetic_energy": "S 50%, Mg 39%", "motion": "stretches Mg–S and Sb–S"}, {"frequency_cm-1": 312, "symmetry": "Ag", "relative_intensity": null, "raman_active": true, "kinetic_energy": "S 86%", "motion": "stretches Sb–S"}, {"frequency_cm-1": 336, "symmetry": "Bu (⊥ b)", "relative_intensity": 12, "raman_active": false, "kinetic_energy": "S 77%, Sb 17%", "motion": "stretches Sb–S"}]}, "ground_state": {"method": "r²SCAN+rVV10", "program": "dft", "energy_above_hull_meV_per_atom": 9, "magnetic_order": "none"}, "notes_on_the_results": {"notes": ["The Born charges, as means over directions and each element's atoms, are 2.34 for Mg, 3.43 for Sb and −2.30 for S. A line's dipole needn't follow from the mean Born charges, since their principal values run from 1.02 to 3.48 for Mg, from 1.38 to 5.01 for Sb and from −3.71 to −1.22 for S."]}, "run_times": {"this_property": ["r²SCAN+rVV10 finite-difference Γ-point phonons with their ground state (7 atoms, 108 k-points): 32 s on 16 vCPUs (AMD EPYC).", "r²SCAN DFPT permittivity and Born charges with their ground state (7 atoms, 108 k-points, further k-points of its own for the field's response): 15 s on 16 vCPUs (AMD EPYC).", "Together these used 13 vCPU-minutes."]}}